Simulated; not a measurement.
{"property": "nucleation of a metal on a surface: a small cluster, flat against heaped", "metal": "Zn", "atoms": 5, "substrate": "Si(111), with one H on each top Si atom", "series": ["Zn clusters on Si(111), with one H on each top Si atom, by the number of atoms", "Clusters of 5 atoms on Si(111), with one H on each top Si atom, by the metal", "Clusters of 5 Zn atoms, by the substrate"], "slab": "The slab was cut from the bulk crystal, with 3 bilayers and an H-capped back. The lowest bilayer and its H are held. Its cell has 72 atoms.", "method": "Plane-wave PAW DFT, with a dipole correction, a 2×2 k-mesh and 0.03 eV of Gaussian smearing, from which the energies are extrapolated to none. r²SCAN+rVV10 (cutoff 510 eV) chose the structures. PBEsol (510 eV) and rev-vdW-DF2 (510 eV) relaxed those again wherever they give a value, with no wider search. All are on r²SCAN+rVV10's lattice. In the DFT code each final energy had a search for lower electronic states with collinear spins, which doesn't try every magnetic order. There is no spin–orbit, zero-point or thermal term, and no vibrations were calculated. The free atom is in each method's lowest state, which needn't be the real atom's.", "search": "The learned potentials PET-MAD-S v1.6.0 and PET-OMat-S v1.0.0 (with D3) and a third one relaxed 470 random, grown and altered starts, and any that split or came within 4.3 Å of its periodic image was dropped. r²SCAN+rVV10 at 450 eV on a 1×1 k-mesh shifted off Γ began to relax 19 of their low structures, and went on with 8, of which 4 had the full settings. A potential also chose some of the relaxations' steps, but every structure here ends on DFT's own forces (at most 0.06 eV/Å, or 0.08 in the other relaxed methods).", "definitions": "A cluster is heaped if an atom sits on top of others, or stands over 1.2 Å above one and clearly further from the slab, so an upright one counts. Any other is called flat, and can be tilted, puckered or even three-dimensional. Either may be a saddle. One under which a bond of the slab has parted counts apart, as reacted. Reactions, alloying and defects weren't searched for. But for their difference, the energies are of the lower of flat and heaped, and a positive binding is a gain.", "known_errors": "This method missed our own marks against measurements. In r²SCAN+rVV10, dimers' binding on metals had a median error of 47% (0.09 eV; always guessing the measured median gives 34%), too strong in 6 of 14, with the right sign in 10 of 11 changes over 0.1 eV. Lone atoms' binding, nearly all on metals, had a median error of 26% (0.53 eV; always guessing the measured median gives 15%), too strong in 21 of 26, with the right sign in 48 of 62 changes over 0.1 eV. Whether the flat cluster of six is the lower gave the observed wetting in 50 of 59 pairs, and wrongly said 'wets' in 9 and 'does not wet' in 0, while guessing that metals alone are wetted gets 50. No nitride, silica or passivated face was among these. A search of twice the effort from another seed, on 25 random pairs of this sort, ended over 0.1 eV lower for 8 of 129 structures and as much higher for 1 (by at most 1.2 eV, or 11% of that one's binding against free atoms). It found 6 forms that the first hadn't, and missed 3. With a denser mesh (and a metal one layer thicker) or a wider sheet, the binding per atom of 12 clusters of four against free atoms moved by at most 0.09 eV (2%). Heaped less flat moved by at most 0.11 eV (10% of its mean size), but for one case whose new search missed the lowest heap, by 2.0 eV.", "doubts": ["Some of these results are doubtful; see the notes after them."], "note": "Its flat form's atoms differ in height by 0.8 Å, so that form isn't a level layer.", "energies_eV": {"heaped less flat, for the whole cluster (positive if flat is lower)": {"r²SCAN+rVV10": -0.17, "PBEsol": -0.05, "rev-vdW-DF2": -0.11}, "binding per atom, against lone adatoms": {"r²SCAN+rVV10": 0.34, "PBEsol": 0.36, "rev-vdW-DF2": 0.15}, "binding of the last atom, against a lone adatom": {"r²SCAN+rVV10": 0.35, "PBEsol": 0.37, "rev-vdW-DF2": 0.16}, "energy per atom over the bulk metal": {"r²SCAN+rVV10": 1.24, "PBEsol": 1.15, "rev-vdW-DF2": 0.85}, "binding per atom, against free atoms": {"r²SCAN+rVV10": 0.44, "PBEsol": 0.44, "rev-vdW-DF2": 0.25}, "binding against two clusters, of 3 and 2 atoms": {"r²SCAN+rVV10": 0.87, "PBEsol": 0.85, "rev-vdW-DF2": 0.4}}, "agreement_on_the_sign": {"heaped less flat, for the whole cluster (positive if flat is lower)": "too close to tell, as a value is within 0.05 eV of zero", "binding per atom, against lone adatoms": "all 3 methods agree"}, "structures_in_r²SCAN+rVV10": {"surface_cell_ang": [[11.53, 0.0], [-5.77, 9.99]], "flat": {"shape": "planar", "raised_atoms": 0, "distances_between_neighbours_ang": [2.53, 2.53, 2.57, 2.57, 2.65, 2.99, 3.0], "each_atom's_nearest_in_the_slab_ang": ["H 2.33", "H 2.19", "H 2.31", "H 2.15", "H 2.16"], "heights_over_the_clean_slab's_highest_atom_but_H_ang": [3.21, 2.62, 3.23, 3.38, 3.43], "largest_move_of_a_slab_atom_but_H_ang": 0.05, "bader_charge_e": 0.28, "atoms'_Hirshfeld_moments_muB": [0.0, 0.0, 0.0, 0.0, 0.0], "moment_of_the_cell_muB": 0.0, "highest_filled_and_lowest_empty_level_on_the_mesh_from_the_vacuum_eV": [-4.73, -3.81], "binding_within_the_cluster_lifted_off_and_frozen_eV": 0.98, "binding_of_that_frozen_cluster_to_the_slab_eV": 1.05, "distance_to_its_periodic_image_ang": 6.6, "atoms_from_its_middle_ang": ["Zn 0.46 -2.58 0.04", "Zn -1.01 -0.56 -0.56", "Zn -1.92 1.77 0.06", "Zn 0.60 1.85 0.20", "Zn 1.87 -0.48 0.26"], "nearest_slab_atoms_ang": ["H -0.42 2.05 -1.68", "H 1.56 -1.42 -1.66", "H -2.62 -1.51 -1.69", "H -0.62 -4.83 -1.67", "H -4.48 1.85 -1.67", "Si -2.56 -1.49 -3.21", "H 3.23 1.85 -1.69", "Si -0.61 -0.37 -3.88"]}, "heaped": {"shape": "three-dimensional", "raised_atoms": 1, "distances_between_neighbours_ang": [2.55, 2.57, 2.57, 2.58, 2.59, 2.59, 2.6], "each_atom's_nearest_in_the_slab_ang": ["H 2.42", "H 2.82", "H 4.79", "H 2.86, H 3.15", "H 2.80, H 2.85, H 2.96"], "heights_over_the_clean_slab's_highest_atom_but_H_ang": [3.47, 4.29, 5.84, 3.73, 3.29], "largest_move_of_a_slab_atom_but_H_ang": 0.02, "bader_charge_e": 0.11, "atoms'_Hirshfeld_moments_muB": [0.0, 0.0, 0.0, 0.0, 0.0], "moment_of_the_cell_muB": 0.0, "highest_filled_and_lowest_empty_level_on_the_mesh_from_the_vacuum_eV": [-5.1, -3.91], "binding_within_the_cluster_lifted_off_and_frozen_eV": 1.75, "binding_of_that_frozen_cluster_to_the_slab_eV": 0.46, "distance_to_its_periodic_image_ang": 6.5, "atoms_from_its_middle_ang": ["Zn 0.37 -1.92 -0.65", "Zn 2.02 -0.16 0.16", "Zn 0.08 -0.90 1.71", "Zn -0.39 0.52 -0.39", "Zn -2.08 2.45 -0.83"], "nearest_slab_atoms_ang": ["H -0.19 -3.21 -2.62", "H -0.17 3.45 -2.62", "H 1.78 0.14 -2.63", "H -4.06 3.45 -2.62", "H -2.13 0.09 -2.62"]}}, "lone_adatom": {"binding_against_the_free_atom_eV": {"r²SCAN+rVV10": 0.1, "PBEsol": 0.07, "rev-vdW-DF2": 0.1}, "in_r²SCAN+rVV10": {"each_atom's_nearest_in_the_slab_ang": ["H 3.08, H 3.08, H 3.08"], "heights_over_the_clean_slab's_highest_atom_but_H_ang": [3.6], "largest_move_of_a_slab_atom_but_H_ang": 0.01, "bader_charge_e": 0.03, "atoms'_Hirshfeld_moments_muB": [0.0], "moment_of_the_cell_muB": 0.0, "highest_filled_and_lowest_empty_level_on_the_mesh_from_the_vacuum_eV": [-4.99, -3.7]}}, "free_atom's_unpaired_electrons": {"r²SCAN+rVV10": 0.0, "PBEsol": 0.0, "rev-vdW-DF2": 0.0, "HSE06+D3(BJ)": 0.0}, "bulk_metal_cohesive_energy_eV": {"r²SCAN+rVV10": 1.69, "PBEsol": 1.58, "rev-vdW-DF2": 1.1}, "clean_slab_in_r²SCAN+rVV10": {"band_edges_from_the_vacuum_on_a_3x3_mesh_through_Gamma_eV": [-4.92, -3.63]}, "other_runs": "Those of the lone adatom, the clean slab and the other references are in this pair's record of two atoms, and each smaller cluster's in its own.", "notes_on_the_results": {"doubts": ["The lone adatom is only metastable. A separate search found one that stretches or opens a bond of the surface, and is more strongly bound by 0.44 eV in r²SCAN+rVV10 (81% of its binding) and 0.36 eV in PBEsol (83% of its binding)."]}, "run_times": ["relaxations with a learned potential, and not DFT, 5 runs (77 atoms): 1 to 10 s each on one shared H100.", "search for a cluster's structures on the learned potential PET-MAD-S v1.6.0 (77 atoms): 412 s on 8 vCPUs (AMD EPYC).", "search for a cluster's structures on the learned potential PET-OMat-S v1.0.0 (77 atoms): 316 s on 8 vCPUs (AMD EPYC).", "r²SCAN+rVV10 points of a first look at a cluster, in the DFT code, 4 runs (77 atoms): 75 to 195 s each on 8 vCPUs (AMD EPYC, AMD EPYC 9755, Intel Xeon).", "r²SCAN+rVV10 points of a first look at a cluster (first steps chosen on PET-MAD-S v1.6.0, corrected to them), in the DFT code, 6 runs (77 atoms): 72 to 154 s each on 8 vCPUs (AMD EPYC, Intel Xeon).", "r²SCAN+rVV10 points of a first look at a cluster (first steps chosen on PET-OMat-S v1.0.0, corrected to them), in the DFT code, 9 runs (77 atoms): 63 to 360 s each on 8 vCPUs (AMD EPYC, AMD EPYC 9755, Intel Xeon).", "r²SCAN+rVV10 points that relax a cluster (first steps chosen on PET-MAD-S v1.6.0, corrected to them), in the DFT code, 3 runs (77 atoms): 56 to 247 s each on 8 vCPUs (AMD EPYC 9755, Intel Xeon).", "r²SCAN+rVV10 points that relax a cluster, in the DFT code, 2 runs (77 atoms): 48 to 53 s each on 8 vCPUs (AMD EPYC).", "r²SCAN+rVV10 points that relax a cluster (first steps chosen on PET-OMat-S v1.0.0, corrected to them), in the DFT code, 3 runs (77 atoms): 40 to 69 s each on 8 vCPUs (AMD EPYC 9755, Intel Xeon).", "r²SCAN+rVV10 points that relax a cluster, with the search for lower states (first steps chosen on PET-MAD-S v1.6.0, corrected to them), in the DFT code (77 atoms): 279 s on 16 vCPUs (Intel Xeon 6975P-C).", "r²SCAN+rVV10 points that relax a cluster, with the search for lower states (first steps chosen on PET-OMat-S v1.0.0, corrected to them), in the DFT code, 3 runs (77 atoms): 116 to 417 s each on 16 vCPUs (AMD EPYC, AMD EPYC 9755).", "PBEsol points that relax a cluster, with the search for lower states (first steps chosen on PET-MAD-S v1.6.0, corrected to them), in the DFT code (77 atoms): 102 s on 16 vCPUs (AMD EPYC).", "rev-vdW-DF2 points that relax a cluster, with the search for lower states (first steps chosen on PET-MAD-S v1.6.0, corrected to them), in the DFT code (77 atoms): 407 s on 16 vCPUs (Intel Xeon).", "r²SCAN+rVV10 single points of a cluster lifted off its slab, with the search for lower states, in the DFT code, 2 runs (5 atoms): 61 to 139 s each on 8 vCPUs (AMD EPYC 9755, Intel Xeon).", "PBEsol points that relax a cluster, with the search for lower states (first steps chosen on PET-OMat-S v1.0.0, corrected to them), in the DFT code (77 atoms): 202 s on 16 vCPUs (AMD EPYC 9755).", "rev-vdW-DF2 points that relax a cluster, with the search for lower states (first steps chosen on PET-OMat-S v1.0.0, corrected to them), in the DFT code (77 atoms): 215 s on 16 vCPUs (AMD EPYC 9755)."]}